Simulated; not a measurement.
{"material": "Pnma MoO₃(100) on F-43m BP(110)", "family": "junctions of semiconductors and insulators", "design": {"substrate": "BP", "film": "MoO3", "fit": 1}, "method": "One abrupt interface between two stoichiometric slabs in vacuum, at 0 K, with the film strained to the substrate. Indices are on the axes of each space group's standard setting. Each crystal was relaxed beforehand in r²SCAN+rVV10 in VASP. The learned potential PET-MAD ranked its faces and endings, and with D3 chose the arrangement, and but for magnetic metals and some other magnets set the film's thinning and inner displacements and each slab's far face, which DFT holds as they are. r²SCAN+rVV10 in our DFT code (PAW, 480 eV, dipole correction) relaxed up to 6 Å on each side of the interface, and the same atoms of each slab alone, for up to three pairs of endings. The values are those of the pair with the highest work of separation less the cost of its two cuts, which is the potential's less what the bare slabs gain in DFT. Band edges are those of the unstrained bulk crystals in HSE06, plus any spin–orbit shift from r²SCAN in VASP, lined up by the atoms' potentials in each slab's middle, and followed to the interface along any field there.", "check_against_measurements": {"summary": "The valence offsets were compared with published measurements on 103 pairs, whatever face was measured, and the conduction offsets on 40, many of them derived from measured gaps. They were 0.91 and 0.93 eV off (root mean square). Half of the valence offsets were within 0.38 eV, but 19 missed by over 1 eV, and the worst by 3.9 eV. Sorted afterwards, those with a face that is said to be made neutral by a partly filled plane, or with a warning of a field, did no better than predicting no change, and those with a gap of over 6 eV were about 1.2 eV off. The work and the dipole are unchecked. About a fifth of the library was added after this comparison: most of its magnets, ordered alloys and semimetals, every crystal of over 24 atoms, and those with Pr, Nd or a noble gas.", "properties": {"valence offset": {"bar": "missed, with a mean error in a change of 0.92 eV, against a bar of 0.35 and 1.76 for predicting no change", "least_change_taken_as_resolved": "0.95 eV"}, "conduction offset": {"bar": "missed, with a mean error in a change of 0.70 eV, against a bar of 0.35 and 1.42 for predicting no change", "least_change_taken_as_resolved": "0.95 eV"}}}, "known_limit": "Our DFT code often warns that a k-mesh, which is shifted off Γ, lacks the crystal's symmetry. For 107 bulk crystals with that warning, the HSE06 gaps were within 0.1 eV of VASP's. Its effect on the slabs is untested.", "warnings": ["Nothing tests how far the two crystals would react in time, or whether this interface could be grown. Other faces, endings or oxygen contents can give very different values."], "caution": "Some of these results are doubtful; see the notes after them.", "substrate": {"formula": "BP", "space_group": "F-43m", "lattice_lengths_A": [4.527, 4.527, 4.527], "face": "(110)", "cells_in_the_ending": 1, "outer_planes_before_relaxing": "BP, BP at 1.6 Å", "on_the_relaxed_bare_face": "each element's outermost atom lies at a depth of 0.0 Å for P and 0.5 Å for B", "hse06_gap_eV": 1.95, "r2scan_rvv10_gap_without_spin_orbit_coupling_eV": 1.38, "spin_orbit_coupling_included": false, "bare_ionisation_energy_eV": 6.09, "bare_electron_affinity_eV": 4.14}, "film": {"formula": "MoO3", "space_group": "Pnma", "lattice_lengths_A": [13.616, 3.687, 3.901], "face": "(100)", "cells_in_the_ending": 1, "outer_planes_before_relaxing": "O, MoO at 1.8 Å, O at 2.2 Å", "on_the_relaxed_bare_face": "each element's outermost atom lies at a depth of 0.0 Å for O and 1.7 Å for Mo", "note": "The lattice lengths are the unstrained crystal's, and the bare levels the strained film's.", "hse06_gap_eV": 3.2, "r2scan_rvv10_gap_without_spin_orbit_coupling_eV": 2.25, "spin_orbit_coupling_included": true, "bare_ionisation_energy_eV": 9.54, "bare_electron_affinity_eV": 6.34}, "fit": "5 cells of MoO₃(100) on 5 of BP(110), with [011] along [1-1-2], in 72.5 Å² and 260 atoms; the film is strained by +3.3% and −2.5% in the plane and +0.1% along its normal", "values": {"valence_offset_eV": -2.4, "conduction_offset_eV": -1.15, "work_of_separation_J_per_m2": 1.01, "shortest_distance_across_A": 1.38, "interface_dipole_eV": 1.06, "alignment": "staggered (type II), with the lower conduction edge in MoO₃ and the higher valence edge in BP"}, "standard_errors": {}, "definitions": {"valence_offset_eV": "The film's valence edge less the substrate's.", "conduction_offset_eV": "The film's conduction edge less the substrate's.", "work_of_separation_J_per_m2": "The energy to part the interface into two relaxed slabs, with the film still strained.", "shortest_distance_across_A": "The shortest distance between an atom of the substrate and one of the film.", "interface_dipole_eV": "How far joining raises the film's levels against the substrate's, from where a common vacuum level puts them."}, "search": ["the learned potential PET-MAD, with D3's dispersion, relaxed 32 placings, and has a work of separation of 1.13 J/m² for this one", "BP ends, before relaxing and in one cell of its face, in BP, BP at 1.6 Å", "MoO₃ ends, before relaxing and in one cell of its face, in O, MoO at 1.8 Å, O at 2.2 Å"], "other_endings": [], "bonding": "shortest distance across 1.38 Å (O–B, the film's atom first); contacts within 1.17 times their covalent radii and 0.7 Å of both atoms' shortest: O–B 5.5 per nm² at 1.38–1.45 Å, O–P 1.4 per nm² at 1.58 Å, Mo–P 1.4 per nm² at 2.73 Å", "structure": {"cell_A": [[3.201, 4.527, 0.0], [-9.603, 9.054, 0.0], [0.0, 0.0, 56.0]], "symbols": "B P B P B P B P B P B P B P B P B P B P B P B P B P B P B P B P B P B P B P B P B P B P B P B P B P B P B P B P B P B P B P B P B P B P B P B P B P B P B P B P B P B P B P B P B P B P B P B P B P B P B P B P B P B P B P B P B P B P B P B P B P B P B P B P B P B P B P B P B P B P O Mo O O O O Mo O O Mo O O O O Mo O O Mo O O O O Mo O O Mo O O O O Mo O O Mo O O O O Mo O O Mo O O O O Mo O O Mo O O O O Mo O O Mo O O O O Mo O O Mo O O O O Mo O O Mo O O O O Mo O O Mo O O O O Mo O O Mo O O O O Mo O O Mo O O O O Mo O O Mo O O O O Mo O O Mo O O O O Mo O", "substrate_atoms": 140, "positions_from_the_learned_potential_A": [[-4.8, 11.08, 7.42], [-6.4, 10.14, 6.95], [-6.4, 9.06, 8.67], [-8.0, 7.95, 8.69], [-4.8, 11.32, 10.3], [-6.4, 10.18, 10.29], [-6.4, 9.05, 11.9], [-8.0, 7.92, 11.9], [-4.8, 11.32, 13.5], [-6.4, 10.19, 13.5], [-6.4, 9.05, 15.1], [-8.0, 7.92, 15.1], [-4.8, 11.32, 16.7], [-6.4, 10.19, 16.7], [-6.4, 9.05, 18.3], [-8.0, 7.92, 18.3], [-4.8, 11.32, 19.9], [-6.4, 10.19, 19.9], [-6.4, 9.05, 21.5], [-8.0, 7.92, 21.5], [-4.79, 11.33, 23.11], [-6.4, 10.2, 23.09], [-6.39, 9.1, 24.7], [-7.98, 7.96, 24.71], [-4.77, 11.41, 26.35], [-6.37, 10.26, 26.27], [-6.36, 9.21, 27.9], [-7.9, 7.96, 28.01], [-1.6, 6.56, 7.42], [-3.2, 5.61, 6.95], [-3.2, 4.53, 8.67], [-1.6, 7.95, 8.69], [-1.6, 6.79, 10.3], [-3.2, 5.66, 10.29], [-3.2, 4.53, 11.9], [-1.6, 7.92, 11.9], [-1.6, 6.79, 13.5], [-3.2, 5.66, 13.5], [-3.2, 4.53, 15.1], [-1.6, 7.92, 15.1], [-1.6, 6.79, 16.7], [-3.2, 5.66, 16.7], [-3.2, 4.53, 18.3], [-1.6, 7.92, 18.3], [-1.6, 6.79, 19.9], [-3.2, 5.66, 19.9], [-3.2, 4.53, 21.5], [-1.6, 7.92, 21.5], [-1.6, 6.79, 23.1], [-3.2, 5.66, 23.09], [-3.2, 4.52, 24.68], [-1.6, 7.93, 24.7], [-1.58, 6.76, 26.29], [-3.21, 5.73, 26.27], [-3.14, 4.32, 27.49], [-1.59, 7.99, 27.79], [-4.8, 6.56, 7.42], [-3.2, 10.14, 6.95], [-3.2, 9.06, 8.67], [-4.8, 7.95, 8.69], [-4.8, 6.79, 10.3], [-3.2, 10.18, 10.29], [-3.2, 9.05, 11.9], [-4.8, 7.92, 11.9], [-4.8, 6.79, 13.5], [-3.2, 10.19, 13.5], [-3.2, 9.05, 15.1], [-4.8, 7.92, 15.1], [-4.8, 6.79, 16.7], [-3.2, 10.19, 16.7], [-3.2, 9.05, 18.3], [-4.8, 7.92, 18.3], [-4.8, 6.79, 19.9], [-3.2, 10.19, 19.9], [-3.2, 9.05, 21.5], [-4.8, 7.92, 21.5], [-4.8, 6.8, 23.11], [-3.2, 10.19, 23.09], [-3.21, 9.07, 24.68], [-4.81, 7.94, 24.71], [-4.84, 6.83, 26.34], [-3.22, 10.22, 26.25], [-3.21, 9.08, 27.84], [-4.83, 7.92, 28.0], [-8.0, 11.08, 7.42], [0.0, 1.09, 6.95], [0.0, 0.0, 8.67], [1.6, 3.43, 8.69], [-8.0, 11.32, 10.3], [0.0, 1.13, 10.29], [0.0, 0.0, 11.9], [1.6, 3.4, 11.9], [1.6, 2.26, 13.5], [-0.0, 1.13, 13.5], [0.0, 0.0, 15.1], [1.6, 3.4, 15.1], [1.6, 2.26, 16.7], [-0.0, 1.13, 16.7], [0.0, 0.0, 18.3], [1.6, 3.4, 18.3], [1.6, 2.26, 19.9], [-0.0, 1.13, 19.9], [0.0, 0.0, 21.5], [1.6, 3.4, 21.5], [1.6, 2.26, 23.09], [-0.0, 1.13, 23.1], [-6.4, 13.57, 24.7], [1.6, 3.38, 24.69], [1.59, 2.27, 26.3], [0.01, 1.1, 26.31], [-6.4, 13.53, 27.97], [1.59, 3.35, 27.87], [-1.6, 2.03, 7.42], [0.0, 5.61, 6.95], [0.0, 4.53, 8.67], [-1.6, 3.43, 8.69], [-1.6, 2.26, 10.3], [0.0, 5.66, 10.29], [-0.0, 4.53, 11.9], [-1.6, 3.4, 11.9], [-1.6, 2.26, 13.5], [0.0, 5.66, 13.5], [-0.0, 4.53, 15.1], [-1.6, 3.4, 15.1], [-1.6, 2.26, 16.7], [0.0, 5.66, 16.7], [-0.0, 4.53, 18.3], [-1.6, 3.4, 18.3], [-1.6, 2.26, 19.9], [0.0, 5.66, 19.9], [-0.0, 4.53, 21.5], [-1.6, 3.4, 21.5], [-1.61, 2.25, 23.08], [-0.01, 5.64, 23.11], [-0.02, 4.48, 24.72], [-1.62, 3.35, 24.68], [-1.63, 2.16, 26.25], [-0.02, 5.59, 26.34], [-0.06, 4.37, 27.95], [-1.67, 3.26, 27.82], [-0.25, 2.67, 49.05], [-0.06, 2.7, 47.39], [1.63, 3.1, 47.2], [-0.69, 4.46, 46.85], [-6.13, 12.6, 45.04], [1.16, 4.91, 44.72], [-0.36, 0.77, 44.51], [-0.18, 0.81, 42.84], [1.42, 3.07, 42.23], [1.25, 3.03, 40.57], [-6.19, 12.57, 40.36], [1.25, 4.9, 40.03], [1.56, 3.1, 38.23], [-0.61, 4.49, 37.9], [1.56, 4.96, 37.69], [1.38, 4.91, 36.03], [-0.22, 2.64, 35.42], [-0.09, 2.63, 33.76], [1.62, 3.01, 33.51], [-0.65, 4.45, 33.18], [-6.33, 12.42, 30.99], [1.25, 5.06, 31.26], [-0.25, 0.62, 30.96], [-0.11, 0.8, 29.15], [-0.89, 6.29, 49.05], [-0.7, 6.33, 47.39], [-2.21, 2.19, 47.2], [-1.33, 8.08, 46.85], [-0.36, 2.64, 45.04], [-2.68, 4.0, 44.72], [-1.0, 4.4, 44.51], [-0.82, 4.43, 42.84], [0.78, 6.7, 42.23], [0.61, 6.65, 40.57], [-0.43, 2.61, 40.36], [-2.59, 3.99, 40.03], [-2.28, 2.19, 38.23], [-1.25, 8.11, 37.9], [-2.28, 4.05, 37.69], [-2.46, 4.0, 36.03], [-0.86, 6.27, 35.42], [-0.67, 6.32, 33.76], [-2.17, 2.2, 33.56], [-1.2, 8.19, 33.09], [-0.29, 2.75, 31.29], [-2.56, 4.15, 30.81], [-0.86, 4.46, 30.96], [-0.33, 4.91, 29.28], [-5.37, 9.01, 49.05], [-5.18, 9.04, 47.39], [-3.49, 9.43, 47.2], [-5.81, 10.8, 46.85], [-4.85, 5.36, 45.04], [-3.96, 11.25, 44.72], [-5.48, 7.11, 44.51], [-5.3, 7.15, 42.84], [-3.7, 9.41, 42.23], [-3.87, 9.37, 40.57], [-4.91, 5.32, 40.36], [-7.07, 6.71, 40.03], [-3.56, 9.43, 38.23], [-5.73, 10.82, 37.9], [-6.76, 6.77, 37.69], [-6.94, 6.72, 36.03], [-5.34, 8.98, 35.42], [-5.15, 8.98, 33.77], [-3.48, 9.44, 33.53], [-5.91, 10.62, 33.06], [-4.79, 5.57, 31.08], [-4.3, 10.84, 31.0], [-5.94, 6.73, 30.19], [-3.02, 9.9, 28.96], [-4.73, 5.39, 49.05], [-4.54, 5.42, 47.39], [-2.85, 5.81, 47.2], [-5.17, 7.17, 46.85], [-1.01, 6.27, 45.04], [-3.32, 7.62, 44.72], [-1.64, 8.02, 44.51], [-1.46, 8.05, 42.84], [-3.06, 5.79, 42.23], [-3.23, 5.75, 40.57], [-1.07, 6.23, 40.36], [-3.23, 7.62, 40.03], [-2.92, 5.81, 38.23], [-5.09, 7.2, 37.9], [-2.92, 7.67, 37.69], [-3.1, 7.62, 36.03], [-4.7, 5.36, 35.42], [-4.5, 5.51, 33.78], [-2.8, 5.91, 33.57], [-5.15, 7.18, 33.28], [-0.97, 6.31, 31.56], [-3.26, 7.92, 31.16], [-1.61, 8.06, 31.08], [-1.47, 7.39, 29.25], [-6.01, 12.63, 49.05], [-5.82, 12.66, 47.39], [-7.33, 8.53, 47.2], [-0.05, 0.84, 46.85], [-5.49, 8.98, 45.04], [-7.8, 10.34, 44.72], [-6.12, 10.73, 44.51], [-5.94, 10.77, 42.84], [-7.54, 8.51, 42.23], [-7.72, 8.46, 40.57], [-5.55, 8.95, 40.36], [-7.71, 10.33, 40.03], [-7.4, 8.53, 38.23], [0.03, 0.86, 37.9], [-7.4, 10.39, 37.69], [-7.58, 10.34, 36.03], [-5.98, 12.6, 35.42], [-5.89, 12.53, 33.76], [-7.41, 8.34, 33.45], [-0.04, 0.72, 33.16], [-5.83, 8.47, 30.89], [-7.91, 10.14, 31.22], [-6.19, 10.37, 30.83], [-6.28, 10.14, 29.02]], "relaxed_positions_A": [[-4.8, 11.08, 7.42], [-6.4, 10.14, 6.95], [-6.4, 9.06, 8.67], [-8.0, 7.95, 8.69], [-4.8, 11.32, 10.3], [-6.4, 10.18, 10.29], [-6.4, 9.05, 11.9], [-8.0, 7.92, 11.9], [-4.8, 11.32, 13.5], [-6.4, 10.19, 13.5], [-6.4, 9.05, 15.1], [-8.0, 7.92, 15.1], [-4.8, 11.32, 16.7], [-6.4, 10.19, 16.7], [-6.4, 9.05, 18.3], [-8.0, 7.92, 18.3], [-4.8, 11.32, 19.9], [-6.4, 10.19, 19.9], [-6.4, 9.05, 21.5], [-8.0, 7.92, 21.5], [-4.79, 11.33, 23.11], [-6.4, 10.2, 23.09], [-6.39, 9.1, 24.71], [-7.98, 7.96, 24.7], [-4.77, 11.42, 26.35], [-6.37, 10.27, 26.29], [-6.36, 9.25, 27.98], [-7.92, 8.0, 27.98], [-1.6, 6.56, 7.42], [-3.2, 5.61, 6.95], [-3.2, 4.53, 8.67], [-1.6, 7.95, 8.69], [-1.6, 6.79, 10.3], [-3.2, 5.66, 10.29], [-3.2, 4.53, 11.9], [-1.6, 7.92, 11.9], [-1.6, 6.79, 13.5], [-3.2, 5.66, 13.5], [-3.2, 4.53, 15.1], [-1.6, 7.92, 15.1], [-1.6, 6.79, 16.7], [-3.2, 5.66, 16.7], [-3.2, 4.53, 18.3], [-1.6, 7.92, 18.3], [-1.6, 6.79, 19.9], [-3.2, 5.66, 19.9], [-3.2, 4.53, 21.5], [-1.6, 7.92, 21.5], [-1.6, 6.79, 23.11], [-3.2, 5.67, 23.1], [-3.2, 4.52, 24.69], [-1.6, 7.93, 24.7], [-1.59, 6.77, 26.3], [-3.21, 5.74, 26.29], [-3.13, 4.3, 27.47], [-1.58, 7.98, 27.81], [-4.8, 6.56, 7.42], [-3.2, 10.14, 6.95], [-3.2, 9.06, 8.67], [-4.8, 7.95, 8.69], [-4.8, 6.79, 10.3], [-3.2, 10.18, 10.29], [-3.2, 9.05, 11.9], [-4.8, 7.92, 11.9], [-4.8, 6.79, 13.5], [-3.2, 10.19, 13.5], [-3.2, 9.05, 15.1], [-4.8, 7.92, 15.1], [-4.8, 6.79, 16.7], [-3.2, 10.19, 16.7], [-3.2, 9.05, 18.3], [-4.8, 7.92, 18.3], [-4.8, 6.79, 19.9], [-3.2, 10.19, 19.9], [-3.2, 9.05, 21.5], [-4.8, 7.92, 21.5], [-4.8, 6.8, 23.12], [-3.2, 10.2, 23.09], [-3.2, 9.08, 24.69], [-4.8, 7.96, 24.73], [-4.83, 6.85, 26.36], [-3.21, 10.23, 26.27], [-3.18, 9.12, 27.89], [-4.82, 7.96, 28.02], [-8.0, 11.08, 7.42], [0.0, 1.09, 6.95], [0.0, 0.0, 8.67], [1.6, 3.43, 8.69], [-8.0, 11.32, 10.3], [0.0, 1.13, 10.29], [0.0, 0.0, 11.9], [1.6, 3.4, 11.9], [1.6, 2.26, 13.5], [0.0, 1.13, 13.5], [0.0, 0.0, 15.1], [1.6, 3.4, 15.1], [1.6, 2.26, 16.7], [0.0, 1.13, 16.7], [0.0, 0.0, 18.3], [1.6, 3.4, 18.3], [1.6, 2.26, 19.9], [0.0, 1.13, 19.9], [0.0, 0.0, 21.5], [1.6, 3.4, 21.5], [1.6, 2.26, 23.1], [-0.0, 1.13, 23.1], [-6.4, 13.58, 24.71], [1.59, 3.39, 24.69], [1.59, 2.27, 26.31], [-0.01, 1.11, 26.32], [-6.4, 13.57, 28.04], [1.59, 3.38, 27.87], [-1.6, 2.03, 7.42], [0.0, 5.61, 6.95], [0.0, 4.53, 8.67], [-1.6, 3.43, 8.69], [-1.6, 2.26, 10.3], [0.0, 5.66, 10.29], [0.0, 4.53, 11.9], [-1.6, 3.4, 11.9], [-1.6, 2.26, 13.5], [0.0, 5.66, 13.5], [0.0, 4.53, 15.1], [-1.6, 3.4, 15.1], [-1.6, 2.26, 16.7], [0.0, 5.66, 16.7], [0.0, 4.53, 18.3], [-1.6, 3.4, 18.3], [-1.6, 2.26, 19.9], [0.0, 5.66, 19.9], [0.0, 4.53, 21.5], [-1.6, 3.4, 21.5], [-1.61, 2.25, 23.09], [-0.01, 5.65, 23.11], [-0.02, 4.49, 24.72], [-1.62, 3.36, 24.7], [-1.65, 2.17, 26.27], [-0.03, 5.58, 26.34], [-0.1, 4.37, 27.97], [-1.68, 3.21, 27.91], [-0.25, 2.67, 49.09], [-0.06, 2.71, 47.44], [1.63, 3.1, 47.24], [-0.69, 4.46, 46.89], [-6.13, 12.61, 45.08], [1.17, 4.91, 44.76], [-0.36, 0.78, 44.55], [-0.18, 0.81, 42.89], [1.43, 3.08, 42.28], [1.25, 3.03, 40.61], [-6.19, 12.57, 40.41], [1.25, 4.9, 40.08], [1.56, 3.1, 38.28], [-0.61, 4.49, 37.95], [1.56, 4.96, 37.74], [1.38, 4.91, 36.07], [-0.22, 2.65, 35.46], [-0.14, 2.64, 33.8], [1.63, 2.97, 33.56], [-0.57, 4.46, 33.23], [-6.38, 12.38, 30.98], [1.23, 5.07, 31.25], [-0.25, 0.63, 31.02], [-0.08, 0.81, 29.18], [-0.89, 6.29, 49.09], [-0.7, 6.33, 47.44], [-2.21, 2.19, 47.24], [-1.33, 8.08, 46.89], [-0.36, 2.65, 45.08], [-2.68, 4.01, 44.76], [-1.0, 4.4, 44.55], [-0.82, 4.44, 42.89], [0.79, 6.7, 42.28], [0.61, 6.66, 40.61], [-0.43, 2.61, 40.41], [-2.59, 4.0, 40.08], [-2.28, 2.19, 38.28], [-1.25, 8.11, 37.95], [-2.28, 4.05, 37.74], [-2.46, 4.0, 36.07], [-0.86, 6.27, 35.46], [-0.68, 6.32, 33.8], [-2.14, 2.22, 33.6], [-1.16, 8.22, 33.13], [-0.28, 2.75, 31.31], [-2.53, 4.15, 30.91], [-0.82, 4.47, 30.98], [-0.35, 4.92, 29.29], [-5.37, 9.01, 49.09], [-5.18, 9.05, 47.44], [-3.49, 9.44, 47.24], [-5.81, 10.8, 46.89], [-4.85, 5.36, 45.08], [-3.96, 11.25, 44.76], [-5.48, 7.11, 44.55], [-5.3, 7.15, 42.89], [-3.7, 9.41, 42.28], [-3.87, 9.37, 40.61], [-4.91, 5.33, 40.41], [-7.07, 6.71, 40.08], [-3.56, 9.44, 38.28], [-5.73, 10.83, 37.95], [-6.76, 6.77, 37.74], [-6.94, 6.72, 36.07], [-5.34, 8.98, 35.46], [-5.17, 8.97, 33.8], [-3.49, 9.4, 33.58], [-5.88, 10.6, 33.07], [-4.69, 5.61, 31.06], [-4.26, 10.87, 30.97], [-5.87, 6.77, 30.25], [-2.98, 9.94, 28.99], [-4.73, 5.39, 49.09], [-4.54, 5.42, 47.44], [-2.85, 5.82, 47.24], [-5.17, 7.18, 46.89], [-1.0, 6.27, 45.08], [-3.32, 7.63, 44.76], [-1.64, 8.02, 44.55], [-1.46, 8.06, 42.89], [-3.06, 5.79, 42.28], [-3.23, 5.75, 40.61], [-1.07, 6.23, 40.41], [-3.23, 7.62, 40.08], [-2.92, 5.82, 38.28], [-5.09, 7.21, 37.95], [-2.92, 7.68, 37.74], [-3.1, 7.63, 36.07], [-4.7, 5.36, 35.46], [-4.49, 5.5, 33.82], [-2.79, 5.93, 33.64], [-5.17, 7.16, 33.3], [-1.0, 6.29, 31.63], [-3.19, 7.99, 31.22], [-1.54, 8.09, 31.1], [-1.44, 7.39, 29.27], [-6.01, 12.63, 49.09], [-5.82, 12.67, 47.44], [-7.33, 8.53, 47.24], [-0.05, 0.84, 46.89], [-5.49, 8.98, 45.08], [-7.8, 10.34, 44.76], [-6.12, 10.74, 44.55], [-5.94, 10.77, 42.89], [-7.54, 8.51, 42.28], [-7.71, 8.47, 40.61], [-5.55, 8.95, 40.41], [-7.71, 10.33, 40.08], [-7.4, 8.53, 38.28], [0.03, 0.87, 37.95], [-7.4, 10.39, 37.74], [-7.58, 10.34, 36.07], [-5.98, 12.61, 35.46], [-5.94, 12.52, 33.8], [-7.44, 8.3, 33.49], [-0.05, 0.71, 33.18], [-5.76, 8.49, 30.93], [-7.9, 10.08, 31.24], [-6.19, 10.43, 30.9], [-6.31, 10.2, 29.04]], "largest_force_eV_per_A": 0.096}, "notes_on_the_results": {"warnings": ["The joined cell has next to no gap in r²SCAN, so the offsets depend on how the states there are filled.", "The joined cell has rearranged, moving an atom of O in MoO₃ by 2.0 Å, and another search could end elsewhere."]}, "run_times": ["structure search with the learned potential PET-MAD and D3 (260 atoms): 740 s on 16 vCPUs (AMD EPYC).", "r²SCAN+rVV10 potentials and edges of a bulk crystal in our DFT code, 2 runs (2 to 16 atoms): 6 s each on 16 vCPUs (AMD EPYC, Intel Xeon).", "HSE06 band edges of a bulk crystal in our DFT code, 2 runs (2 to 16 atoms): 7 to 13 s each on 16 vCPUs (Intel Xeon).", "r²SCAN+rVV10 relaxation of a slab in our DFT code, 3 runs (120 to 260 atoms): 105 to 2,001 s each on 16 vCPUs (AMD EPYC).", "r²SCAN+rVV10 single point of a slab in our DFT code, 3 runs (120 to 260 atoms): 37 to 310 s each on 16 vCPUs (AMD EPYC)."]}